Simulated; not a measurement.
{"formula": "Rb2RaCd2O4", "space_group": "C2/m", "property": "Bader charges", "method": {"name": "r²SCAN, with Bader's analysis of the density", "program": "our DFT code", "known_error": "In our tests on over 100 crystals, our DFT code's and VASP's mean charges of an element differed by 0.01 e in the median, and by about 0.3 e at most, in perchlorates, where our DFT code's match a calculation with all the electrons."}, "notes": ["Sites are numbered by element in the order of the structure's list, and are given only where an element's atoms differ by 0.05 e or more.", "A Bader charge is not an oxidation state: in a salt it's usually smaller, and in an alloy it also counts how the atoms share the space.", "Our own script averages the atoms' charges, and gives any maximum of the density on a bond between two like atoms of a non-metal or metalloid to those atoms.", "The values leave out spin–orbit coupling.", "The remaining notes are on the crystal's structure and ground state.", "Nearly all the compounds of Ra from which the hull is built are copies of like elements' compounds, so a missing competing phase is likelier than usual.", "The gap of an oxide of Zn, Cd, In or tetravalent Sn in r²SCAN is often half the real one."], "structure": {"cell": {"a": 13.142, "b": 3.951, "c": 9.651, "beta": 128.43}, "sites": [["Rb", "4i", 0.1752, 0, 0.7786], ["Ra", "2a", 0, 0, 0], ["Cd", "4i", 0.3686, 0, 0.623], ["O", "4i", 0.2214, 0, 0.3445], ["O", "4i", 0.4398, 0, 0.1409]], "relaxed_in": "r²SCAN", "starting_structure": "a guess, made by putting other elements into another crystal's structure, with its cell estimated from like compounds, by learned potentials and a fit to DFT's volumes"}, "values": {"mean_charges_e": {"Rb": 0.82, "Ra": 1.56, "Cd": 1.04, "O": -1.32}, "charges_of_unlike_sites_e": {"O1": -1.29, "O2": -1.35}, "mean_basin_volumes_Å3": {"Rb": 28.0, "Ra": 27.5, "Cd": 21.6, "O": 17.2}}, "ground_state": {"method": "r²SCAN", "program": "our DFT code", "energy_above_hull_meV_per_atom": 12, "magnetic_order": "none"}, "run_times": {"this_property": ["Our DFT code, r²SCAN single point with Bader charges (9 atoms, 200 k-points): 49 s on 4 vCPUs (Intel Xeon)."]}}